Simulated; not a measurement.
{"property": "how strain changes a point defect's energies", "host": "wurtzite ZnO", "formula": "ZnO", "defect": "Fe on a site of Zn", "symbol": "Fe_Zn", "method": "Plane-wave PAW DFT, in a supercell of 300 sites with one k-point at Γ, Gaussian smearing of 0.01 eV and no symmetry, at 0 K and without vibrations, dispersion or spin–orbit coupling. Each charge starts from its own lowest site, structure and spin, which a search of many sites, rebonded shapes and random moves had found in r²SCAN and HSE06, without strain. HSE06 relaxed the atoms to 0.005 eV/Å without strain, and to 0.01 at each strain of the series. DD-r²SCAN, r²SCAN and HSEsol each moved the atoms again, without strain. Each method has its own lattice and elastic constants, and its cutoff's middle is 510 eV in HSE06, 570 eV in DD-r²SCAN, 570 eV in r²SCAN and 570 eV in HSEsol. DD-r²SCAN is a dielectric-dependent global hybrid on r²SCAN, whose 23.1% of exact exchange is the inverse of r²SCAN's optical permittivity. Each relaxed cell was searched for lower electronic states, with an open shell's net spin held. A strained one starts from the unstrained structure and magnetic order, so another form may come lower under strain. Dipoles come from the stress less the perfect supercell's, averaged over the defect's own symmetry. Charged formation energies have Kumagai and Oba's correction, with r²SCAN's static permittivity and its slope in the strain. Their dipoles take the band edge's own slope, in place of the program's estimated offset.", "known_error": "Against measurements, and as a share of their mean size, HSE06 missed the volumes of 12 dopants in Si, Ge, GaAs and diamond by 20% on average, the pressure shifts of 16 levels in Si, Ge, GaAs and InP by 19%, and the traceless dipoles of 6 defects in Si and diamond by 26%, with every clear sign right. Most of those levels' shifts are largely the band's own. No other host was checked, and so no oxide or nitride.", "definitions": "Strain and stress are positive in tension. The conventional cell's a lies along x and its b in the plane of x and y, and tensors are listed as xx, yy, zz, yz, xz and xy. The elastic dipole is minus the formation energy's slope in the strain, with the atoms' chemical potentials fixed. The relaxation volume is that energy's slope in the pressure, where 1 Å³ is 6.24 meV/GPa. It's the crystal's change of volume at a fixed number of sites. An atom's listed neighbours are only its nearest, and may leave out bonds that are over about a tenth longer. A charged defect's values depend on where its electrons go, and have the Fermi level tied to the valence band's top unless they name the conduction band. Where a strain splits either edge, dipoles and slopes take its mean, while the series takes the highest valence state and the lowest conduction one. Under biaxial strain the crystal is a film on the named plane with a free face, and under uniaxial stress a bar along the named direction with free sides, both by linear elasticity. Slopes are for the printed orientation under each equivalent plane or direction. The series takes at each sign the one that lowers the energy most, as if the defect could turn. Each charge is oriented and turned by itself, so the difference of two charges' printed slopes needn't be a level's. The values hold only for the printed form and its copies under the host's symmetry. Any form on an unlike site or along an unlike bond (basal instead of along c, or the reverse) wasn't strained, though it can lie close in energy and have slopes of the other sign.", "notes": ["r²SCAN has no value for the charge 0, since a carrier spread over the supercell."], "host_crystal": {"space_group": "P6_3mc", "a_b_c_Å": {"HSE06": [3.249, 3.249, 5.221], "DD-r²SCAN": [3.226, 3.226, 5.176], "r²SCAN": [3.236, 3.236, 5.211], "HSEsol": [3.215, 3.215, 5.167]}, "volume_per_atom_Å3": {"HSE06": 11.94, "DD-r²SCAN": 11.66, "r²SCAN": 11.81, "HSEsol": 11.57}, "bulk_modulus_GPa": {"HSE06": 145, "DD-r²SCAN": 158, "r²SCAN": 150, "HSEsol": 158}, "elastic_constants_in_HSE06_GPa": {"C11": 213, "C12": 121, "C13": 105, "C33": 219, "C44": 43, "C66": 46}, "band_gap_eV": {"HSE06": 2.52, "DD-r²SCAN": 3.41, "r²SCAN": 1.26, "HSEsol": 2.48}, "gap_under_pressure_meV_per_GPa": {"HSE06": 16.1, "DD-r²SCAN": 15.4, "r²SCAN": 10.3, "HSEsol": 14.6}, "dipole_to_add_per_unit_charge_for_the_conduction_band_in_HSE06_eV": [1.6, 1.6, 3.6, 0.0, 0.0, 0.0]}, "states": [{"charge": 1, "net_spin_μB": 5, "structure_in_HSE06": {"point_group_within_0.04_Å": "3m", "in_words": "One Fe has 4 O at 1.90 Å, and lies on a site of Zn, which in the perfect crystal has 4 neighbours at a mean 1.98 Å. The largest moments, in μB, are 4.15 on Fe, 0.18 on O, 0.18 on O and 0.18 on O.", "nearest_atoms_Å": ["Fe 0.00 0.00 0.00", "O 0.00 -1.80 -0.59", "O 1.56 0.90 -0.59", "O -1.56 0.90 -0.59", "O 0.00 0.00 1.90"]}, "Bader_charges_and_volumes_in_HSE06": "Fe +1.83 e and 9.3 Å³; the perfect host's O -1.31 e and 13.4 Å³; the perfect host's Zn +1.31 e and 10.4 Å³", "elastic_dipole_eV": {"HSE06": [2.2, 2.2, 0.9, 0.0, 0.0, 0.0], "DD-r²SCAN": [2.6, 2.6, 1.3, 0.0, 0.0, 0.0], "r²SCAN": [2.6, 2.6, 1.6, 0.0, 0.0, 0.0], "HSEsol": [2.4, 2.4, 1.2, 0.0, 0.0, 0.0]}, "relaxation_volume_Å3": {"HSE06": 2.0, "DD-r²SCAN": 2.2, "r²SCAN": 2.4, "HSEsol": 2.0}, "relaxation_volume_with_the_Fermi_level_at_the_conduction_band_Å3": {"HSE06": 4.5, "DD-r²SCAN": 4.6, "r²SCAN": 4.0, "HSEsol": 4.4}, "slopes_of_the_formation_energy": {"meV_per_%_of_biaxial_strain": {"(0 0 1)": {"HSE06": -36, "DD-r²SCAN": -38, "r²SCAN": -36, "HSEsol": -37}}, "meV_per_%_of_strain_under_uniaxial_stress": {"[1 0 0], [1 1 0], [0 1 0]": {"HSE06": -10, "DD-r²SCAN": -10, "r²SCAN": -9, "HSEsol": -10}}}}, {"charge": 0, "net_spin_μB": 4, "structure_in_HSE06": {"point_group_within_0.04_Å": "m", "in_words": "One Fe has 4 O at 1.99 to 2.04 Å, and lies on a site of Zn, which in the perfect crystal has 4 neighbours at a mean 1.98 Å. The largest moments, in μB, are 3.63 on Fe.", "nearest_atoms_Å": ["Fe 0.00 0.00 0.00", "O -1.65 -0.95 -0.58", "O 0.04 1.91 -0.61", "O 1.68 -0.92 -0.61", "O 0.00 0.00 2.04"]}, "Bader_charges_and_volumes_in_HSE06": "Fe +1.39 e and 11.2 Å³", "elastic_dipole_eV": {"HSE06": [1.7, 1.2, 0.9, -0.2, -0.3, 0.4], "DD-r²SCAN": [2.1, 1.5, 1.2, -0.2, -0.3, 0.5], "HSEsol": [1.7, 1.2, 1.0, -0.2, -0.3, 0.5]}, "relaxation_volume_Å3": {"HSE06": 1.4, "DD-r²SCAN": 1.6, "HSEsol": 1.3}, "slopes_of_the_formation_energy": {"meV_per_%_of_biaxial_strain": {"(0 0 1)": {"HSE06": -19, "DD-r²SCAN": -24, "HSEsol": -19}}, "meV_per_%_of_strain_under_uniaxial_stress": {"[1 0 0], [1 1 0]": {"HSE06": -9, "DD-r²SCAN": -11, "HSEsol": -9}, "[0 1 0]": {"HSE06": 2, "DD-r²SCAN": 1, "HSEsol": 2}}}}], "levels": [{"transition": "(+1/0)", "notes": ["In HSEsol it lies outside the gap."], "above_the_valence_band_eV": {"HSE06": 2.49, "DD-r²SCAN": 3.03, "HSEsol": 2.52}, "growth_of_its_distance_from_the_valence_band_meV_per_GPa": {"HSE06": -4, "DD-r²SCAN": -4, "HSEsol": -4}, "growth_of_its_distance_from_the_conduction_band_meV_per_GPa": {"HSE06": 20, "DD-r²SCAN": 19, "HSEsol": 19}}], "agreement_of_the_methods": "Each of the defect's volumes and slopes has 3 to 4 methods. Of the 9 that aren't close to zero, they agree on every sign, and their range is a median 15% of the largest size. They agree on the order of the charges' volumes.", "series_in_HSE06": {"hydrostatic_pressure": {"volume_change_%": [-1.5, 0.0, 1.5], "pressure_GPa": [2.25, 0.0, -2.1], "band_gap_eV": [2.559, 2.524, 2.489], "charge_+1": {"change_in_formation_energy_meV": [26, 0, -26], "the_same_at_the_conduction_band_meV": [61, 0, -61], "mean_distance_from_Fe_to_its_4_nearest_O_Å": [1.89, 1.896, 1.902]}, "charge_0": {"change_in_formation_energy_meV": [19, 0, -18], "mean_distance_from_Fe_to_its_4_nearest_O_Å": [2.002, 2.012, 2.022]}, "(+1/0)_above_the_valence_band_eV": [2.487, 2.495, 2.503], "notes": ["At +1.5%, (+1/0) lies in the conduction band, so the charge 0 isn't stable in the gap there, though the supercell holds it."]}, "biaxial_strain_on_(0 0 1)": {"strain_%": [-2.0, -1.0, 0.0, 1.0, 2.0], "stress_GPa": [-4.88, -2.39, 0.0, 2.27, 4.43], "volume_change_per_unit_strain": 1.04, "band_gap_eV": [2.508, 2.519, 2.524, 2.523, 2.516], "rise_of_the_valence_top_beyond_its_mean_slope_meV": [2, 1, 0, 1, 3], "charge_+1": {"change_in_formation_energy_meV": [68, 34, 0, -37, -75], "the_same_at_the_conduction_band_meV": [52, 29, 0, -38, -83], "mean_distance_from_Fe_to_its_4_nearest_O_Å": [1.887, 1.891, 1.896, 1.901, 1.907]}, "charge_0": {"change_in_formation_energy_meV": [30, 17, 0, -20, -43], "mean_distance_from_Fe_to_its_4_nearest_O_Å": [1.997, 2.004, 2.012, 2.02, 2.029]}, "(+1/0)_above_the_valence_band_eV": [2.456, 2.478, 2.495, 2.511, 2.527], "notes": ["At +2%, (+1/0) lies in the conduction band, so the charge 0 isn't stable in the gap there, though the supercell holds it."]}, "uniaxial_stress_along_[1 0 0]_unless_another_is_named": {"strain_%": [-1.0, 0.0, 1.0], "stress_GPa": [-1.33, 0.0, 1.3], "volume_change_per_unit_strain": 0.29, "band_gap_eV": [2.506, 2.524, 2.507], "rise_of_the_valence_top_beyond_its_mean_slope_meV": [17, 0, 16], "charge_+1": {"change_in_formation_energy_meV": [27, 0, 6], "the_same_at_the_conduction_band_meV": [8, 0, -11], "mean_distance_from_Fe_to_its_4_nearest_O_Å": [1.895, 1.896, 1.898]}, "charge_0": {"direction": ["[0 1 0]", null, "[1 0 0]"], "change_in_formation_energy_meV": [-2, 0, -10], "mean_distance_from_Fe_to_its_4_nearest_O_Å": [2.01, 2.012, 2.014]}, "(+1/0)_above_the_valence_band_eV": [2.466, 2.495, 2.479]}}, "run_times": ["HSE06 relaxation and search for lower states of the perfect supercell, in the DFT code (300 atoms): 42 s on one H200.", "HSE06 relaxation and search for lower states, in the DFT code, 2 runs (300 atoms): 48 to 99 s each on one H100.", "HSE06 relaxations and searches for lower states under strain of the perfect supercell, in the DFT code, 4 runs (300 atoms): 83 to 149 s each on one H200.", "HSE06 relaxations and searches for lower states under strain, in the DFT code, 2 runs (300 atoms): 311 to 688 s each on one H100.", "DD-r²SCAN relaxation and search for lower states of the perfect supercell, in the DFT code (300 atoms): 66 s on one H200.", "DD-r²SCAN relaxation and search for lower states, in the DFT code, 2 runs (300 atoms): 71 to 184 s each on one H100.", "r²SCAN relaxation and search for lower states of the perfect supercell, in the DFT code (300 atoms): 86 s on 32 vCPUs (AMD EPYC).", "r²SCAN relaxation and search for lower states, in the DFT code, 2 runs (300 atoms): 251 to 468 s each on 32 vCPUs (Intel Xeon).", "HSEsol relaxation and search for lower states of the perfect supercell, in the DFT code (300 atoms): 69 s on one H100.", "HSEsol relaxation and search for lower states, in the DFT code, 2 runs (300 atoms): 75 to 112 s each on one H100."]}